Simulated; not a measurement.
{"formula": "Ba3ScRhO6", "space_group": "R-3c", "property": "elastic stiffness", "method": {"name": "r²SCAN, from the stresses under strains of about 1% with the atoms relaxed, at 0 K", "program": "dft", "known_error": "In our tests of r²SCAN on semiconductors and insulators without moments, the bulk modulus was typically 6% from the measured one (167 crystals), and the shear modulus 4%, mostly too high (57)."}, "notes": ["The constants are the independent ones, in Voigt's notation, with x along a and y in the plane of a and b.", "The first three moduli are a polycrystal's, as Hill's means of Reuss's and Voigt's bounds, and they give the sound speeds and the Debye temperature. The hydrostatic bulk modulus is a single crystal's, in the limit of zero pressure. The minimum conductivity is Cahill's estimate of what vibrations alone would carry in the same solid fully disordered, at high temperature, and isn't the crystal's.", "An elastically stable crystal can still have unstable vibrations.", "The remaining notes are on the crystal's structure and ground state.", "In our tests on compounds of Rh, Ir, Pd, Pt or Au with oxygen or a halogen, the gap in r²SCAN was typically 30 to 50% narrower than HSE06's, which may itself be too wide."], "structure": {"cell": {"a": 10.203, "c": 11.256}, "sites": [["Ba", "18e", 0.3681, 0, 0.25], ["Sc", "6a", 0, 0, 0.25], ["Rh", "6b", 0, 0, 0], ["O", "36f", 0.0186, 0.1636, 0.3798]], "relaxed_in": "r²SCAN", "starting_structure": "a guess, made by putting other elements into another crystal's structure, and relaxing or resizing it with learned potentials"}, "values": {"bulk_modulus_GPa": 115, "shear_modulus_GPa": 56.1, "young_modulus_GPa": 145, "poisson_ratio": 0.29, "elastically_stable": true, "elastic_constants_GPa": {"C11": 189, "C12": 85.1, "C13": 60.5, "C33": 245, "C44": 48.8, "C14": 6.2}, "density_g_per_cm3": 6.44, "hydrostatic_bulk_modulus_GPa": 115, "bulk_modulus_bounds_GPa": [115, 115], "shear_modulus_bounds_GPa": [54.3, 57.8], "universal_anisotropy_index": 0.33, "bulk_over_shear_modulus": 2.05, "young_moduli_along_x_y_z_GPa": [145, 145, 219], "linear_compressibilities_along_x_y_z_per_TPa": [3.08, 3.08, 2.56], "longitudinal_sound_speed_km_per_s": 5.43, "transverse_sound_speed_km_per_s": 2.95, "mean_sound_speed_km_per_s": 3.29, "debye_temperature_K": 394, "minimum_lattice_thermal_conductivity_W_per_m_K": 1.0}, "ground_state": {"method": "r²SCAN", "program": "dft", "energy_above_hull_meV_per_atom": 0, "magnetic_order": "none"}, "run_times": {"this_property": ["r²SCAN relaxation in a fixed cell for the elastic constants, 5 runs (22 atoms, 54 k-points): from 7 s (1 step) to 18 s (4 steps) on 16 vCPUs (AMD EPYC), summing to 74 s."]}}